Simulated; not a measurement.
{"material": "amorphous Al₄₄Si₄₀Ta₁₆ oxynitride with 16% N", "family": "silicate, aluminate and oxynitride glasses", "design": {"Al": 44, "Mg": 0, "Sr": 0, "La": 0, "Y": 0, "Sc": 0, "Ta": 16, "Ti": 0, "nitrogen": 16}, "nominal_atomic_percent": {"Al": 16.16, "Si": 14.69, "Ta": 5.88, "O": 53.14, "N": 10.12}, "method": "One small cell of this glass, which a learned potential quenched from the melt. r²SCAN in the DFT code relaxed the atoms without spin, in a cell whose volume the potential had set, and HSE06 was run on the result. A gap lies between a cell's highest filled and lowest empty levels at Γ, so tail and defect states count. The formation energy is from the elements' crystals and O₂ and N₂ molecules, with no correction. The quench is many orders of magnitude faster than any real melt's, and the glass has no hydrogen or pores, so a deposited film may be denser or lighter. This composition may crystallise, unmix or lose nitrogen when it is really melted.", "check_against_measurements": "None of these values has been checked against measurements.", "atoms_in_the_cell": {"Al": 12, "N": 8, "O": 40, "Si": 12, "Ta": 4}, "shows_crystalline_order": false, "formation_energy_ev_per_atom": -2.594, "r2scan_gap_ev": 2.967, "hse06_gap_ev": 3.971, "relaxation": {"converged": true, "steps": 10, "energy_change_ev": -0.181, "largest_force_left_ev_per_angstrom": 0.067}, "structure_from_the_learned_potential": {"cubic_cell_side_angstrom": 10.005, "positions_angstrom": {"Al": [[3.463, 3.117, 0.713], [0.861, 7.798, 1.827], [8.979, 1.881, 5.807], [3.512, 8.218, 3.826], [6.266, 9.456, 2.053], [7.833, 2.252, 1.156], [3.224, 0.179, 2.077], [5.847, 9.608, 8.832], [9.332, 4.532, 6.191], [1.069, 5.739, 3.816], [4.348, 4.109, 3.559], [7.988, 7.878, 0.665]], "N": [[7.031, 1.03, 2.312], [4.336, 8.154, 5.511], [0.089, 0.379, 5.606], [0.901, 5.425, 5.599], [0.964, 4.951, 8.303], [2.345, 6.985, 2.897], [5.984, 6.087, 6.597], [4.072, 9.091, 8.41]], "O": [[7.481, 1.644, 4.966], [0.904, 4.277, 2.836], [6.64, 3.284, 0.527], [1.261, 6.245, 0.756], [3.693, 1.732, 1.687], [3.341, 2.923, 4.402], [9.662, 6.656, 3.089], [9.37, 2.94, 7.215], [4.373, 5.685, 4.402], [2.394, 9.123, 0.878], [0.925, 1.021, 8.348], [6.757, 8.703, 7.61], [1.844, 3.091, 0.119], [5.906, 3.353, 3.45], [1.603, 7.954, 8.707], [6.193, 1.299, 8.819], [8.452, 3.032, 2.736], [9.206, 2.412, 0.092], [7.516, 8.085, 2.455], [3.58, 4.662, 1.812], [0.614, 1.533, 3.085], [3.291, 5.893, 6.864], [8.77, 5.904, 7.336], [4.379, 3.243, 9.264], [9.336, 8.197, 7.728], [9.683, 8.322, 0.625], [3.639, 6.968, 0.291], [2.184, 9.031, 6.433], [2.496, 3.325, 6.836], [7.651, 4.331, 5.623], [3.904, 0.97, 6.291], [5.091, 3.414, 6.196], [9.924, 9.018, 3.276], [6.7, 3.84, 8.06], [8.099, 7.804, 5.027], [8.376, 6.396, 9.818], [6.545, 8.897, 0.336], [2.335, 9.732, 3.66], [9.796, 3.137, 4.889], [4.604, 9.102, 2.628]], "Si": [[0.02, 3.049, 3.308], [3.769, 9.339, 6.683], [5.938, 2.885, 9.151], [3.701, 2.588, 5.944], [6.363, 4.368, 6.583], [4.467, 6.458, 5.851], [2.804, 6.111, 1.433], [0.777, 0.225, 4.037], [7.038, 2.228, 3.52], [3.005, 8.311, 9.523], [8.724, 7.889, 3.549], [1.961, 4.936, 6.832]], "Ta": [[0.641, 9.524, 7.298], [0.504, 2.882, 8.898], [7.555, 7.281, 6.776], [0.076, 6.576, 8.979]]}}, "structure_relaxed_by_dft": {"cubic_cell_side_angstrom": 10.005, "positions_angstrom": {"Al": [[3.492, 3.112, 0.679], [0.881, 7.822, 1.803], [8.97, 1.9, 5.797], [3.52, 8.206, 3.816], [6.275, 9.461, 2.065], [7.828, 2.301, 1.146], [3.238, 0.204, 2.074], [5.877, 9.596, 8.847], [9.331, 4.506, 6.187], [1.062, 5.737, 3.813], [4.339, 4.086, 3.578], [8.013, 7.872, 0.696]], "N": [[7.04, 1.042, 2.275], [4.304, 8.153, 5.515], [0.109, 0.401, 5.611], [0.895, 5.431, 5.603], [0.933, 4.933, 8.298], [2.338, 6.99, 2.889], [5.97, 6.064, 6.57], [4.095, 9.087, 8.418]], "O": [[7.485, 1.622, 4.95], [0.908, 4.278, 2.83], [6.613, 3.313, 0.536], [1.251, 6.279, 0.748], [3.756, 1.732, 1.657], [3.307, 2.922, 4.417], [9.654, 6.656, 3.09], [9.354, 2.922, 7.215], [4.335, 5.683, 4.403], [2.423, 9.128, 0.88], [0.892, 1.003, 8.371], [6.792, 8.681, 7.634], [1.853, 3.044, 0.117], [5.882, 3.315, 3.449], [1.616, 7.95, 8.709], [6.221, 1.28, 8.872], [8.445, 3.052, 2.729], [9.195, 2.501, 0.064], [7.523, 8.093, 2.48], [3.559, 4.658, 1.803], [0.602, 1.543, 3.061], [3.284, 5.883, 6.873], [8.739, 5.917, 7.35], [4.391, 3.233, 9.224], [9.371, 8.18, 7.738], [9.677, 8.376, 0.661], [3.652, 6.962, 0.291], [2.18, 9.022, 6.455], [2.467, 3.318, 6.861], [7.652, 4.331, 5.615], [3.894, 0.972, 6.307], [5.063, 3.432, 6.171], [9.934, 9.02, 3.295], [6.728, 3.781, 8.031], [8.113, 7.834, 5.036], [8.424, 6.386, 9.854], [6.549, 8.865, 0.356], [2.336, 9.748, 3.658], [9.801, 3.141, 4.876], [4.603, 9.109, 2.636]], "Si": [[0.009, 3.061, 3.293], [3.767, 9.35, 6.701], [5.954, 2.879, 9.149], [3.676, 2.597, 5.956], [6.358, 4.334, 6.574], [4.441, 6.45, 5.854], [2.798, 6.108, 1.422], [0.774, 0.248, 4.024], [7.037, 2.213, 3.515], [3.016, 8.304, 9.524], [8.735, 7.887, 3.565], [1.949, 4.937, 6.842]], "Ta": [[0.644, 9.536, 7.295], [0.522, 2.887, 8.89], [7.52, 7.245, 6.753], [0.071, 6.59, 8.957]]}}, "run_times": ["a learned potential's quench at 7 K/ps in LAMMPS, 4 melts to a run, 4 runs (400 to 403 atoms): 3,144 to 3,178 s each on 4 vCPUs (AMD EPYC).", "a learned potential's quench of 6 small cells in LAMMPS (82 atoms): 246 s on 4 vCPUs (AMD EPYC).", "r²SCAN relaxation, 6 runs (76 to 82 atoms): 32 to 70 s each on 16 vCPUs (AMD EPYC, Intel Xeon).", "r²SCAN single point, 6 runs (76 to 82 atoms): 5 to 12 s each on 16 vCPUs (AMD EPYC, Intel Xeon).", "HSE06 single point, 6 runs (76 to 82 atoms): 11 to 34 s each on 16 vCPUs (AMD EPYC, Intel Xeon)."]}